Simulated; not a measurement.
{"property": "local vibrational modes of a defect", "host": "wurtzite GaN", "formula": "GaN", "defect": "As on a site of N paired with an interstitial H", "symbol": "As_N–H_i", "charge": "+1", "space_group_of_the_host": "P6_3mc", "series": ["Local modes of an interstitial H paired with another defect, in wurtzite GaN", "Local modes of As_N–H_i in wurtzite GaN, by charge", "Local modes of As_N–H_i(+1) across hosts"], "method": "Every value is calculated by DFT, and not measured, in the plane-wave PAW program VASP 6.6.1, and is in the meta-GGA r²SCAN unless it's under another method's name. The cell has 156 sites, on the lattice of r²SCAN in our DFT code, with one mean-value k-point, a cutoff of 500 eV and the PAW files As_GW, Ga_d_GW, H_GW and N_GW_new. Its charge has a uniform background, and its forces no correction for that. Each run began with a rough one in PBEsol, from neutral atoms, whose mismatch in charge can set off a BRMIX warning there. The form and spin that it starts from were the lowest at this charge in HSE06, in a search of many sites, shapes and spins in our DFT code, on an earlier build, in which this charge is stable for some Fermi levels. That leaves out states whose carrier spreads into the host's bands. Such a search misses a lower form in about 4% of cases. r²SCAN relaxed that start, and moved the light atom (H#1) by ±0.02 Å along three axes. The other force constants began as the perfect supercell's in r²SCAN, with guessed springs for new bonds. Those that a local mode needs were then calculated, by further moves along it, until at least 95% of it lay along calculated moves. That analysis is by our own code. To compare methods, r²SCAN, the screened hybrid HSE06 and the GGAs PBEsol and RPBE were each set to relax the defect in a cell of 72 sites with one k-point, and to move it there along the highest of those modes, up to three (only the highest of a degenerate set), allowing for a small change in their shape. All keep that one lattice. Each method's own would change its values. A stretch's anharmonic levels solve Schrödinger's equation on r²SCAN's curve along that mode alone. That leaves out its coupling to bends, rotation and the neighbours' own motion, which matters most for H between two atoms or in a strong hydrogen bond. There is no dispersion term, spin–orbit coupling, temperature or zero-point expansion of the lattice.", "lab_check": "For modes of H, r²SCAN passed a check against 43 measured lines, mostly stretches, in Si, Ge, III–V and II–VI compounds and oxides. Taking the anharmonic fundamental where one is given, it was 3.3% off on average and 12% at worst, and its changes between defects in one host were 15% off, with the right sign in all 61 that were over 3%. Ten of those stretches have only a harmonic value, which was 5% too high on average. With the same anharmonic shifts, HSE06 was about 4% off (mostly too high), PBEsol 6% (mostly too low) and RPBE 3%. Over both H and heavier atoms, 45 isotope shifts were 4.6% off. Most of the measured lines were read in abstracts, reviews and tables, and no mode in a gap of the host's bands was among them.", "known_error": "Most defects' modes in such crystals differ by under 3% between this cell and a smaller one. But among those for which the smaller was given up, as here, they differed by up to 15%, and no cell larger than this one was tried. Harder PAW files at 950 eV changed 115 defects' modes by 0.5% on average and 7% at most. Moving every atom changed three defects' by at most 0.2%. A mode near a band's edge can count as local in one cell and not in another, and one can be missed if it's weakly localised, above all in a gap, or if it lies mostly on a displaced neighbour. Under 1,000 cm⁻¹ HSE06's values, which come from its forces, are now and then rough. ", "definitions": "A local mode here lies outside the perfect crystal's phonon bands (over 1% above their top, or in a gap and 2.5% clear of them), and has at least 30% of its kinetic energy on the light atoms and their neighbours. The defect's other atoms may have modes of their own, which are given apart, and only where they were calculated and lie over 2% above the bands. The point group is that of the atoms within about 3 Å of the defect, to 0.05 Å. Modes that it makes degenerate are given as one, at their mean, since the cell's shape and its k-points can split them, and can lower the point group too. Wavenumbers are harmonic unless they're called anharmonic, and are for each element's commonest isotope. Whether a mode shows in infrared absorption or Raman scattering isn't calculated. A light atom's force constants and own wavenumbers are with every other atom held, along its three principal axes, and aren't lines of a spectrum. Its quartiles are those of the wavenumbers among which its kinetic energy along that axis is shared once all atoms move. Inside the host's bands these are rough, since they rest mostly on the perfect crystal's force constants, and are no sharp lines. A small v is a vacancy.", "notes": ["A smaller cell, of 72 sites, was tried first and given up. A light atom's bond came out 0.6% off the search's."], "structure_in_r²SCAN": {"shape": "One H lies between the sites, with 1 N at 1.03 Å. One As lies on a 4-fold site of N, with 1 H at 2.25 Å and 4 Ga at 2.27 to 2.28 Å. Those two atoms are 2.25 Å apart. Of the host's other atoms, these have drawn apart: N–Ga from 1.95 to 2.57 Å.", "point_group": "Cs", "atoms_Å": {"H#1": "0.000 0.000 0.000", "N#2": "0.004 0.703 -0.751", "Ga#3": "0.002 -1.841 -0.407", "As#4": "-0.003 -1.340 1.805"}, "largest_force_left_eV/Å": 0.008}, "electrons_in_r²SCAN": {"net_spin_μB": 0, "least_gap_within_one_spin_at_the_k_point_eV": 3.01, "energies_of_other_net_spins_above_it_unrelaxed_with_72_sites_and_one_k_point_eV": {"2 μB": 3.32}}, "top_of_the_host's_phonon_bands_in_r²SCAN": "742 cm⁻¹, from the force constants of a perfect cell of 156 sites. Those lack the long-range field of the longest longitudinal optical waves, which may lie higher, or in a gap. Without that field a gap among the optical bands can also close, and a mode in it then isn't listed.", "local_modes": [{"r²SCAN_wavenumber_cm⁻¹": 3136, "degeneracy": 1, "lies": "323% above the host's phonon bands", "motion": "It mainly stretches N#2–H#1.", "shares_of_its_kinetic_energy": {"H#1": 0.94, "N#2": 0.06}, "moves_for_a_longest_of_1": {"H#1": "0.00 -0.72 0.69", "N#2": "0.00 0.05 -0.05"}, "changes_of_bonds_with_those_moves": {"H#1–N#2": 1.07, "H#1–Ga#3": -0.56}, "direction_of_H#1's_move": "46° from the c axis", "isotopes_in_r²SCAN": [{"change": "D in place of H at H#1", "wavenumber_cm⁻¹": 2291, "shift_cm⁻¹": -846.0, "ratio_of_H's_to_D's": 1.369}, {"change": "¹⁵N in place of ¹⁴N at N#2", "wavenumber_cm⁻¹": 3130, "shift_cm⁻¹": -6.7}], "anharmonic_in_r²SCAN": {"fundamental_cm⁻¹": 2896, "change_from_the_harmonic_%": -7.7, "first_overtone_cm⁻¹": 5535, "fundamental_with_D_cm⁻¹": 2164, "ratio_of_H's_to_D's": 1.338, "change_in_N#2–H#1_in_Å_and_energy_in_eV": ["-0.272 2.635", "-0.136 0.447", "0.000 0.000", "0.136 0.225", "0.272 0.650", "0.408 1.065", "0.544 1.411"], "notes": ["Of the terms that are left out, the neighbours' giving way to its mean pull would by itself lower it by roughly 2%."]}, "by_method_with_72_sites_and_one_k_point_cm⁻¹": {"r²SCAN": 3077, "HSE06": 3166, "PBEsol": 2916, "RPBE": 2913}, "methods'_range_as_%_of_their_mean": 8.4}, {"r²SCAN_wavenumber_cm⁻¹": 1153, "degeneracy": 1, "lies": "55% above the host's phonon bands", "motion": "H#1 moves across its bond to N#2: a bend, or wag.", "shares_of_its_kinetic_energy": {"H#1": 0.93, "N#2": 0.06}, "moves_for_a_longest_of_1": {"H#1": "-0.01 0.73 0.68", "N#2": "0.00 0.02 -0.06"}, "changes_of_bonds_with_those_moves": {"H#1–Ga#3": 0.87}, "direction_of_H#1's_move": "47° from the c axis", "isotopes_in_r²SCAN": [{"change": "D in place of H at H#1", "wavenumber_cm⁻¹": 848, "shift_cm⁻¹": -304.7, "ratio_of_H's_to_D's": 1.359}, {"change": "¹⁵N in place of ¹⁴N at N#2", "wavenumber_cm⁻¹": 1151, "shift_cm⁻¹": -2.1}], "by_method_with_72_sites_and_one_k_point_cm⁻¹": {"r²SCAN": 1200, "HSE06": 1220, "PBEsol": 1181, "RPBE": 1219}, "methods'_range_as_%_of_their_mean": 3.2}, {"r²SCAN_wavenumber_cm⁻¹": 798, "degeneracy": 1, "lies": "7% above the host's phonon bands", "motion": "H#1 moves across its bond to N#2: a bend, or wag.", "shares_of_its_kinetic_energy": {"H#1": 0.89}, "moves_for_a_longest_of_1": {"H#1": "1.00 0.00 0.01"}, "direction_of_H#1's_move": "90° from the c axis", "isotopes_in_r²SCAN": [{"change": "D in place of H at H#1", "no_value": "It then mixes with other modes, or no longer counts as local."}], "by_method_with_72_sites_and_one_k_point_cm⁻¹": {"r²SCAN": 788, "HSE06": 807, "PBEsol": 785, "RPBE": 781}, "methods'_range_as_%_of_their_mean": 3.3}, {"r²SCAN_wavenumber_cm⁻¹": 411, "degeneracy": 1, "lies": "in the gap between the host's phonon bands, from 342 to 538 cm⁻¹", "motion": "It's mostly a motion of other atoms, with under a tenth of its kinetic energy on H#1.", "shares_of_its_kinetic_energy": {"N#2": 0.62, "As#4": 0.06, "H#1": 0.05, "Ga#3": 0.03}, "moves_for_a_longest_of_1": {"H#1": "0.00 -0.19 0.98", "N#2": "0.00 -0.88 0.34", "Ga#3": "0.00 -0.05 0.09", "As#4": "-0.01 0.06 -0.10"}, "isotopes_in_r²SCAN": [{"change": "D in place of H at H#1", "wavenumber_cm⁻¹": 401, "shift_cm⁻¹": -10.2, "ratio_of_H's_to_D's": 1.026}, {"change": "¹⁵N in place of ¹⁴N at N#2", "wavenumber_cm⁻¹": 402, "shift_cm⁻¹": -8.6}]}], "light_atoms_in_r²SCAN": [{"atom": "H#1", "neighbours_Å": {"N#2": 1.029, "Ga#3": 1.886}, "angle_between_them_°": 121, "principal_axes": [{"axis": "0.00 0.73 -0.69", "force_constant_eV/Å²": 34.2, "own_wavenumber_cm⁻¹": 3036, "quartiles_cm⁻¹": [3140, 3140, 3140]}, {"axis": "0.01 -0.69 -0.73", "force_constant_eV/Å²": 4.63, "own_wavenumber_cm⁻¹": 1118, "quartiles_cm⁻¹": [1150, 1150, 1150]}, {"axis": "1.00 0.00 0.01", "force_constant_eV/Å²": 2.24, "own_wavenumber_cm⁻¹": 778, "quartiles_cm⁻¹": [800, 800, 800]}], "harmonic_zero_point_energy_saved_by_D_meV": 87}], "bonds_by_method_with_72_sites_and_one_k_point_Å": {"H#1–N#2": {"r²SCAN": 1.032, "HSE06": 1.029, "PBEsol": 1.051, "RPBE": 1.045}}, "host_crystal": {"primitive_cell_Å": ["3.1839 0.0000 0.0000", "-1.5920 2.7574 0.0000", "0.0000 0.0000 5.1846"], "supercell_matrices": {"156 sites": [[3, -1, 1], [-2, -3, 2], [1, -2, -2]], "72 sites": [[-2, 1, 1], [2, -1, 1], [3, 3, 1]]}}, "run_times": ["r²SCAN relaxation, force constants and local modes, in VASP, in the small cell (73 atoms): 3,534 s on 16 vCPUs (AMD EPYC).", "r²SCAN relaxation, force constants and local modes, in VASP, in the main cell (157 atoms): 20,223 s on 16 vCPUs (AMD EPYC).", "r²SCAN relaxation and displacements, in VASP, in the small cell (73 atoms): 1,241 s on 16 vCPUs (AMD EPYC).", "HSE06 relaxation and displacements, in VASP, in the small cell (73 atoms): 3,037 s on 32 vCPUs (AMD EPYC).", "PBEsol relaxation and displacements, in VASP, in the small cell (73 atoms): 476 s on 16 vCPUs (Intel Xeon).", "RPBE relaxation and displacements, in VASP, in the small cell (73 atoms): 826 s on 16 vCPUs (AMD EPYC).", "r²SCAN single point at another spin, in VASP, in the small cell (73 atoms): 283 s on 16 vCPUs (AMD EPYC)."]}